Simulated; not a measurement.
{"property": "how strain changes a point defect's energies", "host": "wurtzite BeO", "formula": "BeO", "defect": "Li on a site of Be paired with a vacancy of Be", "symbol": "Li_Be–v_Be", "method": "Plane-wave PAW DFT, in a supercell of 300 sites with one k-point at Γ, Gaussian smearing of 0.01 eV and no symmetry, at 0 K and without vibrations, dispersion or spin–orbit coupling. Each charge starts from its own lowest site, structure and spin, which a search of many sites, rebonded shapes and random moves had found in r²SCAN and HSE06, without strain and with an older build. HSE06 relaxed the atoms to 0.005 eV/Å without strain, and to 0.01 at each strain of the series. DD-r²SCAN and r²SCAN each moved the atoms again, without strain. Each method has its own lattice and elastic constants, and its cutoff's middle is 510 eV in HSE06, 570 eV in DD-r²SCAN and 570 eV in r²SCAN. DD-r²SCAN is a dielectric-dependent global hybrid on r²SCAN, whose 33.8% of exact exchange is the inverse of r²SCAN's optical permittivity. G₀W₀ gives only the slope of the host's gap, on r²SCAN's orbitals and lattice and among 6×6×4 k-points. Each relaxed cell was searched for lower electronic states, with an open shell's net spin held. A strained one starts from the unstrained structure and magnetic order, so another form may come lower under strain. Dipoles come from the stress less the perfect supercell's, averaged over the defect's own symmetry. Charged formation energies have Kumagai and Oba's correction, with r²SCAN's static permittivity and its slope in the strain. Their dipoles take the band edge's own slope, in place of the program's estimated offset.", "known_error": "Against measurements, and as a share of their mean size, HSE06 missed the volumes of 12 dopants in Si, Ge, GaAs and diamond by 20% on average, the pressure shifts of 16 levels in Si, Ge, GaAs and InP by 19%, and the traceless dipoles of 6 defects in Si and diamond by 26%, with every clear sign right. Most of those levels' shifts are largely the band's own. No other host was checked, and so no oxide or nitride.", "definitions": "Strain and stress are positive in tension. The conventional cell's a lies along x and its b in the plane of x and y, and tensors are listed as xx, yy, zz, yz, xz and xy. The elastic dipole is minus the formation energy's slope in the strain, with the atoms' chemical potentials fixed. The relaxation volume is that energy's slope in the pressure, where 1 Å³ is 6.24 meV/GPa. It's the crystal's change of volume at a fixed number of sites. An atom's listed neighbours are only its nearest, and may leave out bonds that are over about a tenth longer. So these volumes and the series leave out the new site that a vacancy's atom may take elsewhere, which its formation volume and enthalpy would include. A charged defect's values depend on where its electrons go, and have the Fermi level tied to the valence band's top unless they name the conduction band. Where a strain splits either edge, dipoles and slopes take its mean, while the series takes the highest valence state and the lowest conduction one. Under biaxial strain the crystal is a film on the named plane with a free face, and under uniaxial stress a bar along the named direction with free sides, both by linear elasticity. Slopes are for the printed orientation under each equivalent plane or direction. The series takes at each sign the one that lowers the energy most, as if the defect could turn. Each charge is oriented and turned by itself, so the difference of two charges' printed slopes needn't be a level's. The values hold only for the printed form and its copies under the host's symmetry. Any form on an unlike site or along an unlike bond (basal instead of along c, or the reverse) wasn't strained, though it can lie close in energy and have slopes of the other sign.", "notes": ["At the charge -2: In the search this pair lay above its separated parts at every Fermi level, so it isn't bound, and would last only while they can't move.", "By the search it can also take the charge -3, +1 and +2, at which it wasn't strained."], "host_crystal": {"space_group": "P6_3mc", "a_b_c_Å": {"HSE06": [2.684, 2.684, 4.357], "DD-r²SCAN": [2.669, 2.669, 4.333], "r²SCAN": [2.691, 2.691, 4.371]}, "volume_per_atom_Å3": {"HSE06": 6.8, "DD-r²SCAN": 6.68, "r²SCAN": 6.85}, "bulk_modulus_GPa": {"HSE06": 228, "DD-r²SCAN": 240, "r²SCAN": 225}, "elastic_constants_in_HSE06_GPa": {"C11": 464, "C12": 128, "C13": 91, "C33": 503, "C44": 150, "C66": 168}, "band_gap_eV": {"HSE06": 9.65, "DD-r²SCAN": 12.01, "r²SCAN": 8.56}, "gap_under_pressure_meV_per_GPa": {"HSE06": 50.0, "DD-r²SCAN": 50.8, "r²SCAN": 49.3, "G₀W₀": 54.0}, "dipole_to_add_per_unit_charge_for_the_conduction_band_in_HSE06_eV": [12.8, 12.8, 8.6, 0.0, 0.0, 0.0]}, "states": [{"charge": 0, "net_spin_μB": 3, "structure_in_HSE06": {"point_group_within_0.04_Å": "m", "in_words": "One Li has 4 O at 1.78 to 1.83 Å, and lies on a site of Be, which in the perfect crystal has 4 neighbours at a mean 1.64 Å. A site of Be, which in the perfect crystal has 4 neighbours at a mean 1.64 Å, is empty, with 4 O at 1.75 to 1.84 Å from its middle. The largest moments, in μB, are 0.75 on O, 0.72 on O, 0.51 on O and 0.51 on O.", "nearest_atoms_Å": ["Li 0.00 -0.81 1.07", "O 1.43 1.65 -1.63", "O -1.43 1.65 -1.63", "O 0.00 0.96 0.69", "O 1.50 -1.60 0.53", "O -1.50 -1.60 0.53", "O 0.00 -0.73 2.89", "O 0.00 -0.94 -1.64"]}, "Bader_charges_and_volumes_in_HSE06": "Li +0.87 e and 2.4 Å³; the perfect host's Be +1.75 e and 1.4 Å³; the perfect host's O -1.75 e and 12.2 Å³", "elastic_dipole_eV": {"HSE06": [9.9, 10.8, 9.5, 1.1, 0.0, 0.0], "DD-r²SCAN": [12.4, 12.0, 10.8, 1.1, -0.5, 0.0], "r²SCAN": [9.7, 10.0, 8.6, 1.1, 0.0, 0.0]}, "relaxation_volume_Å3": {"HSE06": 7.1, "DD-r²SCAN": 7.8, "r²SCAN": 6.7}, "slopes_of_the_formation_energy": {"meV_per_%_of_biaxial_strain": {"(0 0 1)": {"HSE06": -173, "DD-r²SCAN": -206, "r²SCAN": -167}}, "meV_per_%_of_strain_under_uniaxial_stress": {"[1 0 0]": {"HSE06": -60, "DD-r²SCAN": -79, "r²SCAN": -61}, "[1 1 0], [0 1 0]": {"HSE06": -68, "DD-r²SCAN": -76, "r²SCAN": -64}}}}, {"charge": -1, "net_spin_μB": 2, "structure_in_HSE06": {"point_group_within_0.04_Å": "m", "in_words": "One Li has 4 O at 1.78 to 1.83 Å, and lies on a site of Be, which in the perfect crystal has 4 neighbours at a mean 1.64 Å. A site of Be, which in the perfect crystal has 4 neighbours at a mean 1.64 Å, is empty, with 4 O at 1.76 to 1.85 Å from its middle. The largest moments, in μB, are 0.78 on O and 0.76 on O.", "nearest_atoms_Å": ["Li -0.70 0.40 1.07", "O 2.14 0.45 -1.62", "O 0.68 -2.08 -1.62", "O -2.13 -0.50 0.53", "O -0.63 2.10 0.53", "O 0.83 -0.48 0.73", "O -0.63 0.37 2.89", "O -0.83 0.48 -1.64"]}, "Bader_charges_and_volumes_in_HSE06": "Li +0.87 e and 2.4 Å³", "elastic_dipole_eV": {"HSE06": [13.6, 16.0, 4.4, -0.6, 1.0, 2.0], "DD-r²SCAN": [14.1, 16.5, 4.7, -0.5, 0.9, 2.1], "r²SCAN": [12.5, 14.9, 2.7, -0.5, 0.9, 2.0]}, "relaxation_volume_Å3": {"HSE06": 8.0, "DD-r²SCAN": 7.9, "r²SCAN": 7.2}, "relaxation_volume_with_the_Fermi_level_at_the_conduction_band_Å3": {"HSE06": 0.0, "DD-r²SCAN": -0.3, "r²SCAN": -0.7}, "slopes_of_the_formation_energy": {"meV_per_%_of_biaxial_strain": {"(0 0 1)": {"HSE06": -280, "DD-r²SCAN": -290, "r²SCAN": -264}}, "meV_per_%_of_strain_under_uniaxial_stress": {"[1 0 0], [0 1 0]": {"HSE06": -91, "DD-r²SCAN": -94, "r²SCAN": -85}, "[1 1 0]": {"HSE06": -134, "DD-r²SCAN": -139, "r²SCAN": -129}}}}, {"charge": -2, "net_spin_μB": 1, "structure_in_HSE06": {"point_group_within_0.04_Å": "m", "in_words": "One Li has 4 O at 1.77 to 1.88 Å, and lies on a site of Be, which in the perfect crystal has 4 neighbours at a mean 1.64 Å. A site of Be, which in the perfect crystal has 4 neighbours at a mean 1.64 Å, is empty, with 4 O at 1.79 to 1.82 Å from its middle. The largest moments, in μB, are 0.78 on O.", "nearest_atoms_Å": ["Li -0.69 0.40 1.03", "O -2.15 -0.49 0.56", "O -0.65 2.11 0.56", "O 2.17 0.45 -1.58", "O 0.84 -0.49 0.78", "O 0.70 -2.11 -1.58", "O -0.81 0.47 -1.57", "O -0.64 0.37 2.91"]}, "Bader_charges_and_volumes_in_HSE06": "Li +0.87 e and 2.4 Å³", "elastic_dipole_eV": {"HSE06": [20.4, 20.4, -1.0, -0.6, 1.0, 0.0], "DD-r²SCAN": [20.7, 20.8, -1.1, -0.5, 0.9, 0.1], "r²SCAN": [19.8, 19.7, -2.7, -0.6, 1.0, -0.1]}, "relaxation_volume_Å3": {"HSE06": 9.3, "DD-r²SCAN": 9.0, "r²SCAN": 8.8}, "relaxation_volume_with_the_Fermi_level_at_the_conduction_band_Å3": {"HSE06": -6.7, "DD-r²SCAN": -7.3, "r²SCAN": -7.0}, "slopes_of_the_formation_energy": {"meV_per_%_of_biaxial_strain": {"(0 0 1)": {"HSE06": -412, "DD-r²SCAN": -418, "r²SCAN": -405}}, "meV_per_%_of_strain_under_uniaxial_stress": {"[1 0 0], [1 1 0], [0 1 0]": {"HSE06": -155, "DD-r²SCAN": -157, "r²SCAN": -153}}}}], "levels": [{"transition": "(0/-1)", "above_the_valence_band_eV": {"HSE06": 1.59, "DD-r²SCAN": 2.71, "r²SCAN": 0.99}, "growth_of_its_distance_from_the_valence_band_meV_per_GPa": {"HSE06": 6, "DD-r²SCAN": 0, "r²SCAN": 3}, "growth_of_its_distance_from_the_conduction_band_meV_per_GPa": {"HSE06": 44, "DD-r²SCAN": 51, "r²SCAN": 47}}, {"transition": "(-1/-2)", "above_the_valence_band_eV": {"HSE06": 2.43, "DD-r²SCAN": 3.66, "r²SCAN": 1.79}, "growth_of_its_distance_from_the_valence_band_meV_per_GPa": {"HSE06": 9, "DD-r²SCAN": 7, "r²SCAN": 10}, "growth_of_its_distance_from_the_conduction_band_meV_per_GPa": {"HSE06": 41, "DD-r²SCAN": 44, "r²SCAN": 39}}], "agreement_of_the_methods": "Each of the defect's volumes and slopes has 3 methods. Of the 17 that aren't close to zero, they agree on every sign, and their range is a median 10% of the largest size. They agree on the order of the charges' volumes.", "series_in_HSE06": {"hydrostatic_pressure": {"volume_change_%": [-1.5, 0.0, 1.5], "pressure_GPa": [3.52, 0.0, -3.31], "band_gap_eV": [9.822, 9.65, 9.482], "charge_0": {"change_in_formation_energy_meV": [146, 0, -156], "mean_distance_from_Li_to_its_4_nearest_O_Å": [1.785, 1.798, 1.811], "mean_distance_from_an_empty_site_of_Be_to_its_neighbours_Å": [1.752, 1.775, 1.798]}, "charge_-1": {"change_in_formation_energy_meV": [165, 0, -174], "mean_distance_from_Li_to_its_4_nearest_O_Å": [1.784, 1.797, 1.81], "mean_distance_from_an_empty_site_of_Be_to_its_neighbours_Å": [1.771, 1.794, 1.817]}, "charge_-2": {"change_in_formation_energy_meV": [195, 0, -202], "mean_distance_from_Li_to_its_4_nearest_O_Å": [1.792, 1.804, 1.817], "mean_distance_from_an_empty_site_of_Be_to_its_neighbours_Å": [1.784, 1.806, 1.827]}, "(0/-1)_above_the_valence_band_eV": [1.612, 1.593, 1.574], "(-1/-2)_above_the_valence_band_eV": [2.463, 2.433, 2.406]}, "biaxial_strain_on_(0 0 1)": {"strain_%": [-2.0, -1.0, 0.0, 1.0, 2.0], "stress_GPa": [-12.24, -5.85, 0.0, 5.35, 10.21], "volume_change_per_unit_strain": 1.64, "band_gap_eV": [9.956, 9.838, 9.65, 9.426, 9.205], "rise_of_the_valence_top_beyond_its_mean_slope_meV": [127, 33, 0, -5, -15], "charge_0": {"change_in_formation_energy_meV": [287, 159, 0, -186, -396], "mean_distance_from_Li_to_its_4_nearest_O_Å": [1.764, 1.781, 1.798, 1.816, 1.835], "mean_distance_from_an_empty_site_of_Be_to_its_neighbours_Å": [1.727, 1.751, 1.775, 1.799, 1.823]}, "charge_-1": {"change_in_formation_energy_meV": [385, 236, 0, -286, -587], "mean_distance_from_Li_to_its_4_nearest_O_Å": [1.763, 1.779, 1.797, 1.814, 1.832], "mean_distance_from_an_empty_site_of_Be_to_its_neighbours_Å": [1.749, 1.771, 1.794, 1.817, 1.841]}, "charge_-2": {"change_in_formation_energy_meV": [530, 336, 0, -411, -825], "mean_distance_from_Li_to_its_4_nearest_O_Å": [1.768, 1.785, 1.804, 1.824, 1.844], "mean_distance_from_an_empty_site_of_Be_to_its_neighbours_Å": [1.766, 1.785, 1.806, 1.827, 1.848]}, "(0/-1)_above_the_valence_band_eV": [1.69, 1.669, 1.593, 1.492, 1.401], "(-1/-2)_above_the_valence_band_eV": [2.579, 2.534, 2.433, 2.309, 2.195]}, "uniaxial_stress_along_[1 0 0]_unless_another_is_named": {"strain_%": [-1.0, 0.0, 1.0], "stress_GPa": [-4.33, 0.0, 4.08], "volume_change_per_unit_strain": 0.62, "band_gap_eV": [9.714, 9.65, 9.565], "rise_of_the_valence_top_beyond_its_mean_slope_meV": [18, 0, -1], "charge_0": {"direction": ["[1 0 0]", null, "[1 1 0]"], "change_in_formation_energy_meV": [52, 0, -74], "mean_distance_from_Li_to_its_4_nearest_O_Å": [1.792, 1.798, 1.805], "mean_distance_from_an_empty_site_of_Be_to_its_neighbours_Å": [1.766, 1.775, 1.784]}, "charge_-1": {"direction": ["[1 0 0]", null, "[1 1 0]"], "change_in_formation_energy_meV": [65, 0, -137], "mean_distance_from_Li_to_its_4_nearest_O_Å": [1.79, 1.797, 1.803], "mean_distance_from_an_empty_site_of_Be_to_its_neighbours_Å": [1.784, 1.794, 1.801]}, "charge_-2": {"change_in_formation_energy_meV": [114, 0, -157], "mean_distance_from_Li_to_its_4_nearest_O_Å": [1.797, 1.804, 1.812], "mean_distance_from_an_empty_site_of_Be_to_its_neighbours_Å": [1.798, 1.806, 1.813]}, "(0/-1)_above_the_valence_band_eV": [1.606, 1.593, 1.53], "(-1/-2)_above_the_valence_band_eV": [2.482, 2.433, 2.413]}}, "run_times": ["HSE06 relaxation and search for lower states of the perfect supercell, in the DFT code (300 atoms): 28 s on one H200.", "HSE06 relaxation and search for lower states, in the DFT code, 3 runs (299 atoms): 29 to 44 s each on one H100.", "HSE06 relaxations and searches for lower states under strain of the perfect supercell, in the DFT code, 4 runs (300 atoms): 34 to 61 s each on one H200.", "HSE06 relaxations and searches for lower states under strain, in the DFT code, 3 runs (299 atoms): 154 to 181 s each on one H100.", "DD-r²SCAN relaxation and search for lower states of the perfect supercell, in the DFT code (300 atoms): 45 s on one H200.", "DD-r²SCAN relaxation and search for lower states, in the DFT code, 3 runs (299 atoms): 41 to 97 s each on one H100.", "r²SCAN relaxation and search for lower states of the perfect supercell, in the DFT code (300 atoms): 181 s on 8 vCPUs (AMD EPYC).", "r²SCAN relaxation and search for lower states, in the DFT code, 3 runs (299 atoms): 249 to 513 s each on 8 vCPUs (AMD EPYC 9755)."]}